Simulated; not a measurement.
{"property": "nucleation of a metal on a surface: a small cluster, flat against heaped", "metal": "Cu", "atoms": 4, "substrate": "Si(100)-(2×1), with one NH₂ and one H on each dimer, and every NH₂ on the same side of the row", "series": ["Cu clusters on Si(100)-(2×1), with one NH₂ and one H on each dimer, and every NH₂ on the same side of the row, by the number of atoms", "Clusters of 4 atoms on Si(100)-(2×1), with one NH₂ and one H on each dimer, and every NH₂ on the same side of the row, by the metal", "Clusters of 4 Cu atoms, by the substrate"], "slab": "The slab was cut from the bulk crystal, with 7 atomic layers and an H-capped back. The lowest 2 layers and their H are held. The top's arrangement is the lowest in DFT of several that annealing with the learned potential PET-MAD-S proposed. Its cell has 88 atoms.", "method": "Plane-wave PAW DFT, with a dipole correction, a 2×2 k-mesh shifted off Γ and 0.03 eV of Gaussian smearing, from which the energies are extrapolated to none. r²SCAN+rVV10 (cutoff 510 eV) chose the structures. PBEsol (510 eV) and rev-vdW-DF2 (510 eV) relaxed those again wherever they give a value, with no wider search. All are on r²SCAN+rVV10's lattice. HSE06+D3(BJ) (510 eV) gives single points on r²SCAN+rVV10's structures. In the DFT code each final energy had a search for lower electronic states with collinear spins, which doesn't try every magnetic order. There is no spin–orbit, zero-point or thermal term, and no vibrations were calculated. The free atom is in each method's lowest state, which needn't be the real atom's.", "search": "The learned potentials PET-MAD-S v1.6.0 and PET-OMat-S v1.0.0 (with D3) and a third one relaxed 542 random, grown and altered starts, some of them as deep as the lone adatom, and any that split or came within 4.3 Å of its periodic image was dropped. r²SCAN+rVV10 at 450 eV on a 1×1 k-mesh shifted off Γ began to relax 31 of their low structures, and went on with 12, of which 5 had the full settings. A potential also chose some of the relaxations' steps, but every structure here ends on DFT's own forces (at most 0.06 eV/Å, or 0.08 in the other relaxed methods).", "definitions": "A cluster is heaped if an atom sits on top of others, or stands over 1.2 Å above one and clearly further from the slab, so an upright one counts. Any other is called flat, and can be tilted, puckered or even three-dimensional. Either may be a saddle. One under which a bond of the slab has parted counts apart, as reacted. Reactions, alloying and defects weren't searched for. But for their difference, the energies are of the lower of flat and heaped, and a positive binding is a gain.", "known_errors": "This method missed our own marks against measurements. In r²SCAN+rVV10, dimers' binding on metals had a median error of 47% (0.09 eV; always guessing the measured median gives 34%), too strong in 6 of 14, with the right sign in 10 of 11 changes over 0.1 eV. Lone atoms' binding, nearly all on metals, had a median error of 26% (0.53 eV; always guessing the measured median gives 15%), too strong in 21 of 26, with the right sign in 48 of 62 changes over 0.1 eV. Whether the flat cluster of six is the lower gave the observed wetting in 50 of 59 pairs, and wrongly said 'wets' in 9 and 'does not wet' in 0, while guessing that metals alone are wetted gets 50. No nitride, silica or passivated face was among these. A search of twice the effort from another seed, on 25 random pairs of this sort, ended over 0.1 eV lower for 8 of 129 structures and as much higher for 1 (by at most 1.2 eV, or 11% of that one's binding against free atoms). It found 6 forms that the first hadn't, and missed 3. With a denser mesh (and a metal one layer thicker) or a wider sheet, the binding per atom of 12 clusters of four against free atoms moved by at most 0.09 eV (2%). Heaped less flat moved by at most 0.11 eV (10% of its mean size), but for one case whose new search missed the lowest heap, by 2.0 eV.", "doubts": ["Some of these results are doubtful; see the notes after them."], "note": "Its heaped form reaches 1.2 Å deeper than the flat one, into the surface or a hollow of it, and so isn't a mound on top.", "energies_eV": {"heaped less flat, for the whole cluster (positive if flat is lower)": {"r²SCAN+rVV10": -0.05, "PBEsol": -0.12, "rev-vdW-DF2": 0.01, "HSE06+D3(BJ)": -0.01}, "binding per atom, against lone adatoms": {"r²SCAN+rVV10": 0.62, "PBEsol": 0.46, "rev-vdW-DF2": 0.67, "HSE06+D3(BJ)": 0.66}, "binding of the last atom, against a lone adatom": {"r²SCAN+rVV10": 0.67, "PBEsol": 0.47, "rev-vdW-DF2": 0.67}, "energy per atom over the bulk metal": {"r²SCAN+rVV10": 1.23, "PBEsol": 1.01, "rev-vdW-DF2": 1.11}, "binding per atom, against free atoms": {"r²SCAN+rVV10": 2.91, "PBEsol": 3.07, "rev-vdW-DF2": 2.49, "HSE06+D3(BJ)": 2.44}, "binding against two clusters, of 2 and 2 atoms": {"r²SCAN+rVV10": 0.88, "PBEsol": 0.92, "rev-vdW-DF2": 0.61, "HSE06+D3(BJ)": 0.78}}, "agreement_on_the_sign": {"heaped less flat, for the whole cluster (positive if flat is lower)": "too close to tell, as a value is within 0.05 eV of zero", "binding per atom, against lone adatoms": "all 4 methods agree"}, "reacted_over_the_lowest_intact_in_r²SCAN+rVV10_eV": -1.26, "structures_in_r²SCAN+rVV10": {"surface_cell_ang": [[10.87, 0.0], [0.0, 10.87]], "flat": {"shape": "planar", "raised_atoms": 0, "distances_between_neighbours_ang": [2.35, 2.39, 2.43, 2.46], "each_atom's_nearest_in_the_slab_ang": ["N 2.09", "H 1.79, H 1.85, Si 2.37, Si 2.47, Si 2.48", "Si 2.46, Si 2.52, H 2.63, H 2.71", "N 2.13, N 2.17"], "heights_over_the_clean_slab's_highest_atom_but_H_ang": [-1.04, -0.75, -1.15, -0.53], "largest_move_of_a_slab_atom_but_H_ang": 0.56, "atoms'_Hirshfeld_moments_muB": [0.0, 0.0, 0.0, 0.0], "moment_of_the_cell_muB": 0.0, "highest_filled_and_lowest_empty_level_on_the_mesh_from_the_vacuum_eV": [-3.27, -2.49], "binding_within_the_cluster_lifted_off_and_frozen_eV": 6.05, "binding_of_that_frozen_cluster_to_the_slab_eV": 5.52, "distance_to_its_periodic_image_ang": 6.9, "atoms_from_its_middle_ang": ["Cu 2.17 1.71 -0.17", "Cu -2.08 -0.36 0.12", "Cu 0.15 0.50 -0.28", "Cu -0.23 -1.85 0.34"], "nearest_slab_atoms_ang": ["H -3.69 -1.01 0.58", "H -2.10 1.40 0.71", "N 4.09 1.67 0.63", "N -0.96 -3.79 0.82", "N 1.83 -1.73 1.00", "Si -2.57 0.15 -2.15", "Si 0.32 2.60 -1.55", "Si -1.86 1.94 -0.74", "Si -4.34 -0.74 -0.84", "H 4.02 1.03 1.42", "Si 0.28 -2.68 -2.02", "H 1.85 -0.79 1.38", "Si 2.15 -1.88 -0.76", "H -1.94 -3.71 1.06", "Si 2.97 -0.05 -1.97", "H -0.49 -4.27 1.58", "H 4.61 2.49 0.94", "Si 4.79 0.96 -0.88", "H 2.30 -2.39 1.60", "Si -0.63 -4.48 -0.82", "H 1.52 4.60 0.75", "Si 1.56 1.40 -3.25", "Si 1.08 4.69 -0.69"]}, "heaped": {"shape": "three-dimensional", "raised_atoms": 1, "distances_between_neighbours_ang": [2.38, 2.4, 2.4, 2.41, 2.69, 2.78], "each_atom's_nearest_in_the_slab_ang": ["Si 2.36, Si 2.39, Si 2.42", "N 2.04, N 2.17", "Si 2.44, Si 2.47, Si 2.50, Si 2.63, Si 2.63", "H 1.69, Si 2.32, Si 2.57"], "heights_over_the_clean_slab's_highest_atom_but_H_ang": [-1.92, -0.31, -2.36, -0.68], "largest_move_of_a_slab_atom_but_H_ang": 0.5, "bader_charge_e": 0.09, "atoms'_Hirshfeld_moments_muB": [0.0, 0.0, 0.0, 0.0], "moment_of_the_cell_muB": 0.0, "highest_filled_and_lowest_empty_level_on_the_mesh_from_the_vacuum_eV": [-3.01, -2.68], "binding_within_the_cluster_lifted_off_and_frozen_eV": 5.76, "binding_of_that_frozen_cluster_to_the_slab_eV": 5.86, "distance_to_its_periodic_image_ang": 8.7, "atoms_from_its_middle_ang": ["Cu 0.83 1.17 -0.60", "Cu 0.97 -0.58 1.01", "Cu -0.68 -1.13 -1.04", "Cu -1.12 0.54 0.64"], "nearest_slab_atoms_ang": ["H -2.69 0.85 1.16", "N 0.66 -2.54 1.49", "N 2.98 0.13 1.43", "Si -3.13 1.18 -0.34", "Si -1.20 2.02 -1.46", "Si 0.23 0.56 -2.83", "Si 1.73 -0.89 -1.51", "Si 0.90 -2.82 -0.27", "Si -1.01 -3.56 -1.52", "H 2.82 1.08 1.75", "H -0.28 -2.71 1.82", "Si -2.42 -2.09 -2.77", "H 1.31 -3.05 2.09", "H 3.59 -0.34 2.09", "Si 3.53 0.00 -0.29", "Si -0.31 3.88 -0.29", "H 0.05 3.59 1.14", "Si -1.12 -0.77 -4.25", "Si -3.89 -0.70 -1.53"]}, "reacted": {"shape": "three-dimensional", "distances_between_neighbours_ang": [2.33, 2.34, 2.4, 2.48], "each_atom's_nearest_in_the_slab_ang": ["Si 2.26, Si 2.35, Si 2.36", "N 1.98", "Si 2.29, Si 2.47, Si 2.56, Si 2.62", "Si 2.28, Si 2.44, Si 2.44, Si 2.60"], "heights_over_the_clean_slab's_highest_atom_but_H_ang": [-1.97, 0.0, -2.91, -3.0], "slab_bonds_parted": {"Si–Si": 2}, "largest_move_of_a_slab_atom_but_H_ang": 2.49, "bader_charge_e": 0.0, "atoms'_Hirshfeld_moments_muB": [0.0, 0.0, 0.0, 0.0], "moment_of_the_cell_muB": 0.0, "highest_filled_and_lowest_empty_level_on_the_mesh_from_the_vacuum_eV": [-3.76, -2.73], "distance_to_its_periodic_image_ang": 8.3, "atoms_from_its_middle_ang": ["Cu 0.87 -0.35 0.00", "Cu 0.27 -1.44 1.97", "Cu -1.39 0.05 -0.94", "Cu 0.25 1.73 -1.03"], "nearest_slab_atoms_ang": ["N 0.73 -3.36 1.97", "Si 0.82 -0.49 -2.25", "Si 0.04 2.84 0.95", "Si -2.81 0.12 0.86", "Si -0.60 0.64 1.55", "Si 2.27 -2.03 -0.89", "Si 1.96 3.46 -0.97", "Si -1.86 2.13 -2.20", "H 1.48 -3.49 2.65", "Si -3.25 -1.71 -0.96", "H -0.04 -3.97 2.25", "H 2.89 -0.30 2.27", "Si 1.30 -3.83 0.28", "Si -0.62 3.49 -3.68", "Si 4.08 -1.11 0.34", "Si 2.19 0.82 -3.63", "Si -3.23 0.88 -3.67", "Si -0.54 -1.90 -3.59"]}}, "states_in_HSE06+D3(BJ)": {"flat": {"moment_of_the_cell_muB": 0.0, "highest_filled_and_lowest_empty_level_on_the_mesh_from_the_vacuum_eV": [-3.3, -2.3]}, "heaped": {"moment_of_the_cell_muB": 0.0, "highest_filled_and_lowest_empty_level_on_the_mesh_from_the_vacuum_eV": [-2.97, -2.51]}, "clean slab": {"band_edges_from_the_vacuum_on_a_2x2_mesh_through_Gamma_eV": [-4.75, -3.05]}, "D3's_part_of_heaped_less_flat_which_can_jump_with_coordination_eV": -0.11}, "lone_adatom": {"binding_against_the_free_atom_eV": {"r²SCAN+rVV10": 2.29, "PBEsol": 2.61, "rev-vdW-DF2": 1.82, "HSE06+D3(BJ)": 1.79}, "in_r²SCAN+rVV10": {"each_atom's_nearest_in_the_slab_ang": ["Si 2.39, Si 2.41, Si 2.42, Si 2.43, Si 2.44, Si 2.70"], "heights_over_the_clean_slab's_highest_atom_but_H_ang": [-2.91], "largest_move_of_a_slab_atom_but_H_ang": 0.17, "bader_charge_e": -0.07, "atoms'_Hirshfeld_moments_muB": [0.2], "moment_of_the_cell_muB": 1.0, "highest_filled_and_lowest_empty_level_on_the_mesh_from_the_vacuum_eV": [-3.21, -3.06]}}, "free_atom's_unpaired_electrons": {"r²SCAN+rVV10": 1.0, "PBEsol": 1.0, "rev-vdW-DF2": 1.0, "HSE06+D3(BJ)": 1.0}, "bulk_metal_cohesive_energy_eV": {"r²SCAN+rVV10": 4.14, "PBEsol": 4.08, "rev-vdW-DF2": 3.6}, "clean_slab_in_r²SCAN+rVV10": {"band_edges_from_the_vacuum_on_a_2x2_mesh_through_Gamma_eV": [-4.46, -3.2]}, "other_runs": "Those of the lone adatom, the clean slab and the other references are in this pair's record of two atoms, and each smaller cluster's in its own.", "notes_on_the_results": {"doubts": ["The lone adatom lies 2.9 Å below the slab's highest atom but H, and so in the surface or a hollow of it.", "Under the flat cluster of 3, a slab atom over 4.5 Å away moved by 1.6 Å, so its energy may include a change of the surface itself.", "An atom of the flat cluster of 3 lies 0.7 Å below the slab's highest atom but H, and so in the surface or a hollow of it.", "Under the heaped cluster of 3, a slab atom over 4.5 Å away moved by 1.0 Å, so its energy may include a change of the surface itself.", "An atom of the heaped cluster of 3 lies 2.1 Å below the slab's highest atom but H, and so in the surface or a hollow of it.", "Under the flat cluster, a slab atom over 4.5 Å away moved by 0.5 Å, so its energy may include a change of the surface itself.", "An atom of the flat cluster lies 1.1 Å below the slab's highest atom but H, and so in the surface or a hollow of it.", "An atom of the heaped cluster lies 2.4 Å below the slab's highest atom but H, and so in the surface or a hollow of it.", "In r²SCAN+rVV10 the lone adatom has sunk into the surface, while 2 of the 4 atoms of the cluster that the energies use lie over 1.5 Å higher. So its bindings against lone adatoms include the cost of bringing those up, and don't say how atoms bind when they meet on top of the surface.", "The lowest clusters of 2 and 3 lie at another depth than this size's, by over 1.5 Å. So a binding that counts from such a one includes a change of place, and can be large and of either sign.", "With 2, 3 and 4 Cu a reacted structure lies lower in r²SCAN+rVV10, so the intact ones that the energies use are only metastable."]}, "run_times": ["relaxations with a learned potential, and not DFT, 5 runs (92 atoms): 1 to 16 s each on one shared H100.", "search for a cluster's structures on the learned potential PET-MAD-S v1.6.0 (92 atoms): 1,000 s on 8 vCPUs (AMD EPYC).", "search for a cluster's structures on the learned potential PET-OMat-S v1.0.0 (92 atoms): 645 s on 8 vCPUs (AMD EPYC).", "r²SCAN+rVV10 points of a first look at a cluster, in the DFT code, 8 runs (92 atoms): 80 to 160 s each on 8 vCPUs (AMD EPYC 9755, Intel Xeon).", "r²SCAN+rVV10 points of a first look at a cluster (first steps chosen on PET-MAD-S v1.6.0, corrected to them), in the DFT code, 12 runs (92 atoms): 87 to 204 s each on 8 vCPUs (AMD EPYC, AMD EPYC 9755, Intel Xeon).", "r²SCAN+rVV10 points of a first look at a cluster (first steps chosen on PET-OMat-S v1.0.0, corrected to them), in the DFT code, 11 runs (92 atoms): 84 to 231 s each on 8 vCPUs (AMD EPYC, Intel Xeon).", "r²SCAN+rVV10 points that relax a cluster (first steps chosen on PET-OMat-S v1.0.0, corrected to them), in the DFT code, 6 runs (92 atoms): 36 to 215 s each on 8 vCPUs (AMD EPYC, AMD EPYC 9755, Intel Xeon).", "r²SCAN+rVV10 points that relax a cluster, in the DFT code, 4 runs (92 atoms): 66 to 184 s each on 8 vCPUs (Intel Xeon).", "r²SCAN+rVV10 points that relax a cluster (first steps chosen on PET-MAD-S v1.6.0, corrected to them), in the DFT code, 2 runs (92 atoms): 42 s each on 8 vCPUs (AMD EPYC, AMD EPYC 9755).", "r²SCAN+rVV10 points that relax a cluster, with the search for lower states (first steps chosen on PET-OMat-S v1.0.0, corrected to them), in the DFT code, 2 runs (92 atoms): 191 to 626 s each on 16 vCPUs (Intel Xeon).", "r²SCAN+rVV10 points that relax a cluster, with the search for lower states, in the DFT code, 2 runs (92 atoms): 288 to 375 s each on 16 vCPUs (AMD EPYC, Intel Xeon).", "r²SCAN+rVV10 points that relax a cluster, with the search for lower states (first steps chosen on PET-MAD-S v1.6.0, corrected to them), in the DFT code (92 atoms): 485 s on 16 vCPUs (AMD EPYC 9755).", "search for a cluster's structures at the lone adatom's depth, on the learned potential PET-MAD-S v1.6.0 (92 atoms): 154 s on 16 vCPUs (AMD EPYC).", "search for a cluster's structures at the lone adatom's depth, on the learned potential PET-OMat-S v1.0.0 (92 atoms): 203 s on 16 vCPUs (AMD EPYC).", "PBEsol points that relax a cluster, with the search for lower states (first steps chosen on PET-OMat-S v1.0.0, corrected to them), in the DFT code (92 atoms): 161 s on 16 vCPUs (Intel Xeon 6975P-C).", "rev-vdW-DF2 points that relax a cluster, with the search for lower states (first steps chosen on PET-OMat-S v1.0.0, corrected to them), in the DFT code (92 atoms): 243 s on 16 vCPUs (Intel Xeon).", "HSE06+D3(BJ) single point of a cluster on its slab, with the search for lower states, in the DFT code, 2 runs (92 atoms): 1,380 to 1,815 s each on 32 vCPUs (AMD EPYC 9755).", "r²SCAN+rVV10 single points of a cluster lifted off its slab, with the search for lower states, in the DFT code, 2 runs (4 atoms): 127 to 358 s each on 8 vCPUs (AMD EPYC 9755, Intel Xeon).", "PBEsol points that relax a cluster, with the search for lower states, in the DFT code (92 atoms): 155 s on 16 vCPUs (Intel Xeon).", "rev-vdW-DF2 points that relax a cluster, with the search for lower states, in the DFT code (92 atoms): 216 s on 16 vCPUs (Intel Xeon 6975P-C)."]}